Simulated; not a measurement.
{"material": "amorphous Si₄₄Al₃₃La₂₃ oxide", "family": "silicate, aluminate and oxynitride glasses", "design": {"Al": 33, "Mg": 0, "Sr": 0, "La": 23, "Y": 0, "Sc": 0, "Ta": 0, "Ti": 0, "nitrogen": 0}, "nominal_atomic_percent": {"Si": 16.18, "Al": 12.13, "La": 8.46, "O": 63.23}, "method": "One small cell of this glass, which a learned potential quenched from the melt. r²SCAN in the DFT code relaxed the atoms without spin, in a cell whose volume the potential had set, and HSE06 was run on the result. A gap lies between a cell's highest filled and lowest empty levels at Γ, so tail and defect states count. The formation energy is from the elements' crystals and O₂ and N₂ molecules, with no correction. The quench is many orders of magnitude faster than any real melt's, and the glass has no hydrogen or pores, so a deposited film may be denser or lighter. This composition may crystallise or unmix when it is really melted.", "check_against_measurements": "None of these values has been checked against measurements.", "atoms_in_the_cell": {"Al": 9, "La": 7, "O": 50, "Si": 13}, "shows_crystalline_order": false, "formation_energy_ev_per_atom": -3.18, "r2scan_gap_ev": 4.569, "hse06_gap_ev": 5.728, "relaxation": {"converged": true, "steps": 6, "energy_change_ev": -0.094, "largest_force_left_ev_per_angstrom": 0.035}, "structure_from_the_learned_potential": {"cubic_cell_side_angstrom": 10.41, "positions_angstrom": {"Al": [[6.912, 4.017, 2.494], [9.97, 0.26, 9.357], [0.075, 3.586, 9.041], [7.215, 8.255, 5.225], [1.68, 2.463, 4.207], [3.706, 7.564, 9.495], [9.003, 1.764, 6.974], [9.107, 3.735, 4.773], [8.815, 4.948, 0.796]], "La": [[5.142, 4.081, 5.217], [9.028, 0.73, 3.454], [9.82, 6.933, 3.331], [7.102, 2.669, 9.328], [8.493, 5.824, 7.108], [3.549, 5.407, 1.886], [0.611, 7.771, 10.116]], "O": [[2.966, 1.636, 0.437], [2.027, 0.766, 4.089], [6.752, 6.834, 6.106], [2.535, 7.773, 8.205], [6.866, 10.259, 9.762], [4.304, 3.748, 9.769], [1.854, 6.648, 5.819], [0.972, 4.036, 7.631], [2.765, 2.276, 8.164], [3.637, 4.611, 7.367], [9.696, 1.91, 8.696], [7.581, 5.723, 2.112], [2.749, 8.562, 4.14], [5.405, 10.037, 7.448], [9.326, 5.441, 4.912], [4.832, 6.284, 9.171], [0.215, 9.307, 3.443], [9.828, 3.995, 1.938], [7.441, 3.611, 0.885], [6.821, 9.984, 5.271], [7.681, 3.254, 3.87], [4.966, 1.339, 9.298], [5.239, 4.012, 2.895], [2.547, 3.183, 5.566], [1.969, 3.377, 2.661], [6.17, 4.327, 7.934], [5.351, 1.844, 5.793], [9.24, 9.87, 0.317], [9.739, 6.48, 0.935], [7.405, 0.281, 1.941], [1.136, 3.612, 0.029], [9.658, 0.532, 5.914], [1.21, 10.372, 9.861], [10.346, 2.602, 4.302], [7.336, 8.146, 0.929], [7.386, 1.225, 7.331], [2.212, 9.864, 1.849], [9.029, 4.512, 9.424], [9.502, 9.587, 8.102], [7.372, 7.879, 3.5], [0.538, 1.536, 1.503], [5.22, 6.933, 1.965], [2.623, 6.976, 0.327], [4.439, 9.107, 9.751], [1.668, 6.425, 3.175], [0.134, 6.91, 7.885], [3.907, 5.996, 4.347], [0.996, 8.989, 6.45], [8.787, 3.402, 6.496], [8.956, 8.344, 5.72]], "Si": [[1.809, 9.72, 3.465], [9.853, 9.432, 6.53], [5.383, 10.15, 9.047], [2.397, 3.525, 7.136], [6.183, 0.605, 6.362], [3.635, 2.25, 9.524], [1.419, 7.53, 7.09], [2.617, 6.937, 4.402], [0.762, 3.213, 1.566], [6.76, 7.198, 2.136], [7.657, 9.72, 0.698], [4.765, 4.833, 8.553], [1.764, 0.615, 0.828]]}}, "structure_relaxed_by_dft": {"cubic_cell_side_angstrom": 10.41, "positions_angstrom": {"Al": [[6.899, 4.037, 2.51], [9.98, 0.24, 9.359], [0.076, 3.577, 9.053], [7.179, 8.254, 5.225], [1.665, 2.464, 4.214], [3.718, 7.557, 9.477], [8.988, 1.762, 6.977], [9.11, 3.751, 4.781], [8.816, 4.937, 0.81]], "La": [[5.175, 4.076, 5.216], [9.002, 0.709, 3.472], [9.814, 6.934, 3.308], [7.106, 2.691, 9.327], [8.493, 5.879, 7.088], [3.545, 5.433, 1.909], [0.623, 7.757, 10.097]], "O": [[2.988, 1.625, 0.442], [2.012, 0.777, 4.074], [6.736, 6.808, 6.086], [2.57, 7.786, 8.169], [6.873, 10.239, 9.75], [4.34, 3.722, 9.766], [1.849, 6.65, 5.799], [0.946, 4.001, 7.615], [2.764, 2.279, 8.181], [3.616, 4.613, 7.382], [9.682, 1.898, 8.708], [7.592, 5.743, 2.143], [2.753, 8.583, 4.157], [5.426, 9.99, 7.438], [9.335, 5.456, 4.927], [4.841, 6.266, 9.168], [0.212, 9.311, 3.43], [9.82, 3.972, 1.946], [7.421, 3.631, 0.896], [6.821, 10.0, 5.26], [7.664, 3.292, 3.895], [4.974, 1.319, 9.273], [5.233, 4.04, 2.919], [2.543, 3.18, 5.574], [1.954, 3.395, 2.674], [6.163, 4.328, 7.921], [5.358, 1.848, 5.815], [9.237, 9.868, 0.32], [9.76, 6.452, 0.917], [7.411, 0.294, 1.928], [1.141, 3.622, 0.037], [9.65, 0.522, 5.935], [1.222, 10.381, 9.86], [10.329, 2.594, 4.321], [7.35, 8.15, 0.934], [7.377, 1.221, 7.34], [2.198, 9.846, 1.841], [9.026, 4.487, 9.437], [9.509, 9.556, 8.117], [7.364, 7.908, 3.499], [0.555, 1.536, 1.5], [5.224, 6.95, 1.935], [2.629, 6.971, 0.301], [4.465, 9.094, 9.76], [1.671, 6.47, 3.15], [0.159, 6.92, 7.872], [3.911, 6.016, 4.329], [0.984, 8.987, 6.429], [8.761, 3.4, 6.498], [8.922, 8.334, 5.757]], "Si": [[1.811, 9.722, 3.465], [9.844, 9.418, 6.54], [5.394, 10.133, 9.041], [2.393, 3.517, 7.142], [6.176, 0.596, 6.366], [3.655, 2.233, 9.522], [1.437, 7.546, 7.07], [2.615, 6.954, 4.391], [0.766, 3.208, 1.572], [6.752, 7.217, 2.147], [7.656, 9.722, 0.695], [4.758, 4.825, 8.549], [1.777, 0.609, 0.828]]}}, "run_times": ["a learned potential's quench at 7 K/ps in LAMMPS, 4 melts to a run, 4 runs (397 to 400 atoms): 3,395 to 3,761 s each on 4 vCPUs (AMD EPYC).", "a learned potential's quench of 6 small cells in LAMMPS (79 atoms): 208 s on 4 vCPUs (AMD EPYC).", "r²SCAN relaxation, 6 runs (76 to 79 atoms): 26 to 82 s each on 16 vCPUs (AMD EPYC, Intel Xeon).", "r²SCAN single point, 6 runs (76 to 79 atoms): 7 to 16 s each on 16 vCPUs (AMD EPYC, Intel Xeon).", "HSE06 single point, 6 runs (76 to 79 atoms): 17 to 31 s each on 16 vCPUs (AMD EPYC, Intel Xeon)."]}